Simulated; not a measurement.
{"material": "Fm-3m Al(100) on P-4m2 CdZnTe₂(001) [zincblende (100)]", "family": "metals on semiconductors and insulators", "design": {"substrate": "CdZnTe2", "film": "Al", "fit": 1}, "method": "One abrupt interface between two stoichiometric slabs in vacuum, at 0 K, with the film strained to the substrate. Indices are on the axes of each space group's standard setting. Each crystal was relaxed beforehand in r²SCAN+rVV10 in VASP. The learned potential PET-MAD ranked its faces and endings, and with D3 chose the arrangement, and but for magnetic metals and some other magnets set the film's thinning and inner displacements and each slab's far face, which DFT holds as they are. r²SCAN+rVV10 in our DFT code (PAW, 480 eV, dipole correction) relaxed up to 6 Å on each side of the interface, and the same atoms of each slab alone, for up to three pairs of endings. The values are those of the pair with the highest work of separation less the cost of its two cuts, which is the potential's less what the bare slabs gain in DFT. Band edges are those of the unstrained bulk crystals in HSE06, plus any spin–orbit shift from r²SCAN in VASP, lined up by the atoms' potentials in each slab's middle, and followed to the interface along any field there.", "check_against_measurements": {"summary": "The barriers were compared with published measurements on 249 pairs, whatever face was measured and with a pair's two barriers related by its measured gap, and were 0.45 eV off for electrons and 0.53 for holes (root mean square), with the largest misses on wide gaps. Their differences between two substrates under one metal beat predicting none, though for electrons only narrowly without the gaps of over 5 eV, but those between two metals on one substrate didn't: they were 0.44 eV off against 0.38, though 70% of those measured at 0.2 eV or more had the right sign. The works were compared with those of 62 pairs, mostly from liquid drops on ceramics or glass and then raised by 28% (the median by which the solid metals' calculated surface energies exceed their liquids' measured surface tensions), and were 0.76 J/m² too high on average, most of all on nitrides, SiC and diamond, and their differences were worse than predicting none (1.04 against 0.54 J/m²). The dipole is unchecked. Where two metals' barriers were calculated to differ by 0.65 eV or more, the measured difference was typically a third of that, so a ranking of metals is the calculation's, and may not hold in real contacts. The 25 electron barriers that were calculated at 0.6 eV or less, with 1.5 eV or more for holes, were 0.5 eV too low on average. About a fifth of the library was added after this comparison: most of its magnets, ordered alloys and semimetals, every crystal of over 24 atoms, and those with Pr, Nd or a noble gas. Eleven electron barriers with those metals, seven of them Cr's, were then 0.77 eV off, or 0.43 without Cr on BN, which was 2.2 eV too low. Three more were stopped unfinished.", "properties": {"electron barrier": {"bar": "missed, with an error in a change of substrate of 0.63 eV, against a bar of 0.40 and 1.31 for predicting no change", "least_change_taken_as_resolved": "0.65 eV"}, "hole barrier": {"bar": "missed, with an error in a change of substrate of 0.80 eV, against a bar of 0.40 and 1.71 for predicting no change", "least_change_taken_as_resolved": "0.8 eV"}}, "failed": {"a barrier's change between two metals on one substrate": "an error of 0.44 eV, against a bar of 0.40 and 0.38 for predicting no change", "work of separation": "an error in a change of 1.04 J/m², against a bar of 0.45 and 0.54 for predicting no change"}}, "warnings": ["Under this face, CdZnTe₂'s ordered cell has planes with unlike shares of Cd and Zn, where a random alloy's are alike. So its bare levels and the values belong to this ordering and ending, and needn't be the alloy's.", "CdZnTe₂ is a small ordered cell, which stands for a crystal whose mixed atoms are usually disordered. Its gap and band edges may differ from a random one's by a few tenths of an eV.", "Nothing tests how far the two crystals would react in time, or whether this interface could be grown. Other faces, endings or oxygen contents can give very different values."], "caution": "Some of these results are doubtful; see the notes after them.", "substrate": {"formula": "CdZnTe2", "space_group": "P-4m2", "lattice_lengths_A": [4.431, 4.431, 6.381], "face": "(001)", "cells_in_the_ending": 2, "outer_planes_before_relaxing": "Zn, Te₂ at 1.5 Å", "on_the_relaxed_bare_face": "each element's outermost atom lies at a depth of 0.0 Å for Te, 0.0 Å for Zn and 1.8 Å for Cd", "hse06_gap_eV": 1.53, "r2scan_rvv10_gap_without_spin_orbit_coupling_eV": 1.36, "spin_orbit_coupling_included": true, "bare_ionisation_energy_eV": 5.2, "bare_electron_affinity_eV": 3.67}, "film": {"formula": "Al", "space_group": "Fm-3m", "lattice_lengths_A": [3.978, 3.978, 3.978], "face": "(100)", "cells_in_the_ending": 1, "outer_planes_before_relaxing": "Al, Al at 2.0 Å", "note": "The lattice lengths are the unstrained crystal's, and the bare levels the strained film's.", "bare_work_function_eV": 4.33}, "fit": "5 cells of Al(100) on 2 of CdZnTe₂(001), with [031] along [110], in 39.3 Å² and 62 atoms; the film is strained by −0.4% and −0.4% in the plane and +0.5% along its normal", "values": {"electron_barrier_eV": 0.83, "hole_barrier_eV": 0.7, "work_of_separation_J_per_m2": 0.59, "shortest_distance_across_A": 2.61, "interface_dipole_eV": -0.16}, "standard_errors": {}, "definitions": {"electron_barrier_eV": "The substrate's conduction edge less the Fermi level.", "hole_barrier_eV": "The Fermi level less the substrate's valence edge.", "work_of_separation_J_per_m2": "The energy to part the interface into two relaxed slabs, with the film still strained.", "shortest_distance_across_A": "The shortest distance between an atom of the substrate and one of the film.", "interface_dipole_eV": "How far joining raises the film's levels against the substrate's, from where a common vacuum level puts them."}, "search": ["the learned potential PET-MAD, with D3's dispersion, relaxed 32 placings, and has a work of separation of 0.70 J/m² for this one", "CdZnTe₂(001) is made neutral by a partly filled outer plane, and ends, before relaxing and in 2 cells of its face, in Zn, Te₂ at 1.5 Å", "CdZnTe₂'s indices are on its ordered cell's axes, and its (001) is the (100) face of its parent zincblende"], "other_endings": [], "bonding": "shortest distance across 2.61 Å (Al–Zn, the film's atom first); contacts within 1.17 times their covalent radii and 0.7 Å of both atoms' shortest: Al–Zn 5.1 per nm² at 2.61 Å", "structure": {"cell_A": [[4.431, 4.431, 0.0], [-4.431, 4.431, 0.0], [0.0, 0.0, 50.4]], "symbols": "Zn Te Te Cd Cd Te Te Zn Zn Te Te Cd Cd Te Te Zn Zn Te Te Cd Cd Te Te Zn Zn Te Te Cd Cd Te Te Zn Al Al Al Al Al Al Al Al Al Al Al Al Al Al Al Al Al Al Al Al Al Al Al Al Al Al Al Al Al Al", "substrate_atoms": 32, "positions_from_the_learned_potential_A": [[2.22, 2.22, 7.33], [2.22, 4.67, 7.33], [-2.21, 4.21, 7.33], [-4.42, 4.43, 9.11], [0.01, 4.43, 9.12], [-0.01, 6.64, 10.86], [0.01, 2.21, 10.86], [2.22, 2.22, 12.31], [2.22, 6.65, 12.31], [2.22, 4.43, 13.77], [-2.22, 4.43, 13.77], [0.0, 0.0, 15.5], [0.0, 4.43, 15.5], [0.0, 6.65, 17.22], [0.0, 2.22, 17.22], [2.22, 2.22, 18.69], [2.22, 6.65, 18.69], [2.22, 4.43, 20.15], [-2.22, 4.43, 20.15], [0.0, 0.0, 21.88], [0.0, 4.43, 21.88], [0.0, 6.65, 23.61], [0.0, 2.22, 23.61], [2.22, 2.22, 25.07], [2.22, 6.65, 25.07], [2.22, 4.44, 26.53], [-2.21, 4.42, 26.53], [-4.42, 4.43, 28.26], [0.01, 4.43, 28.26], [-0.22, 6.64, 30.0], [0.18, 2.22, 30.0], [2.2, 6.64, 30.96], [0.88, 7.09, 43.07], [4.42, 4.43, 41.03], [0.88, 7.09, 39.01], [4.42, 4.43, 36.98], [0.87, 7.07, 34.97], [4.42, 4.42, 33.01], [-0.9, 1.77, 43.07], [-1.78, 3.54, 41.03], [-0.89, 1.77, 39.01], [-1.79, 3.55, 37.0], [-0.89, 1.79, 34.97], [-1.79, 3.63, 33.05], [-0.01, 4.43, 43.07], [-0.9, 6.2, 41.03], [-0.01, 4.43, 39.01], [-0.88, 6.19, 36.99], [-0.01, 4.43, 34.96], [-0.91, 6.25, 32.85], [2.65, 3.54, 43.07], [1.76, 5.32, 41.03], [2.65, 3.54, 39.01], [1.78, 5.31, 37.0], [2.64, 3.52, 34.99], [1.77, 5.22, 33.05], [-2.67, 5.31, 43.07], [0.88, 2.66, 41.03], [-2.67, 5.32, 39.01], [0.87, 2.67, 36.99], [-2.67, 5.34, 34.99], [0.88, 2.6, 32.84]], "relaxed_positions_A": [[2.22, 2.22, 7.33], [2.22, 4.67, 7.33], [-2.21, 4.21, 7.33], [-4.42, 4.43, 9.11], [0.01, 4.43, 9.12], [-0.01, 6.64, 10.86], [0.01, 2.21, 10.86], [2.22, 2.22, 12.31], [2.22, 6.65, 12.31], [2.22, 4.43, 13.77], [-2.22, 4.43, 13.77], [0.0, 0.0, 15.5], [0.0, 4.43, 15.5], [0.0, 6.65, 17.22], [0.0, 2.22, 17.22], [2.22, 2.22, 18.69], [2.22, 6.65, 18.69], [2.22, 4.43, 20.15], [-2.22, 4.43, 20.15], [0.0, 0.0, 21.88], [0.0, 4.43, 21.88], [0.0, 6.65, 23.61], [0.0, 2.22, 23.61], [2.22, 2.22, 25.07], [2.22, 6.65, 25.07], [2.22, 4.44, 26.52], [-2.22, 4.42, 26.52], [-4.43, 4.43, 28.24], [-0.0, 4.43, 28.22], [-0.19, 6.63, 29.96], [0.18, 2.23, 29.96], [2.21, 6.64, 30.93], [0.87, 7.09, 43.07], [4.42, 4.43, 41.04], [0.87, 7.09, 39.02], [4.42, 4.43, 37.02], [0.86, 7.07, 35.04], [4.42, 4.43, 33.09], [-0.9, 1.77, 43.07], [-1.79, 3.54, 41.04], [-0.9, 1.77, 39.02], [-1.79, 3.55, 37.03], [-0.88, 1.78, 35.04], [-1.8, 3.59, 33.1], [-0.01, 4.43, 43.07], [-0.9, 6.2, 41.04], [-0.01, 4.43, 39.02], [-0.89, 6.2, 37.02], [-0.01, 4.43, 35.01], [-0.9, 6.23, 32.9], [2.65, 3.54, 43.07], [1.76, 5.31, 41.04], [2.65, 3.54, 39.02], [1.77, 5.31, 37.03], [2.64, 3.52, 35.04], [1.77, 5.27, 33.1], [-2.67, 5.31, 43.07], [0.87, 2.66, 41.04], [-2.67, 5.32, 39.02], [0.87, 2.66, 37.02], [-2.66, 5.33, 35.04], [0.88, 2.63, 32.9]], "largest_force_eV_per_A": 0.016}, "notes_on_the_results": {"known_limit": "Against measurements of liquid metals on crystals with a gap, this method's works of separation did worse than predicting no change. They are those of ideal, clean faces, and can be many times the measured ones, above all on diamond, SiC and nitrides. ", "warnings": ["CdZnTe₂'s bare levels, and so the dipole, are those of its partly filled plane, and may be far from a real surface's. So may the line-up, where the crystals hardly bond.", "Alone, the slab of CdZnTe₂ has rearranged, moving an atom of Zn by 1.4 Å. Its bare levels are that slab's, and the work is measured against it."]}, "run_times": ["structure search with the learned potential PET-MAD and D3 (62 atoms): 110 s on 16 vCPUs (AMD EPYC).", "r²SCAN+rVV10 potentials and edges of a bulk crystal in our DFT code (4 atoms): 5 s on 16 vCPUs (AMD EPYC).", "HSE06 band edges of a bulk crystal in our DFT code (4 atoms): 8 s on 16 vCPUs (AMD EPYC).", "r²SCAN+rVV10 relaxation of a slab in our DFT code, 3 runs (30 to 62 atoms): 36 to 197 s each on 16 vCPUs (AMD EPYC, Intel Xeon).", "r²SCAN+rVV10 single point of a slab in our DFT code, 3 runs (30 to 62 atoms): 19 to 149 s each on 16 vCPUs (AMD EPYC)."]}